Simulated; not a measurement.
{"material": "I-42m Cu₂HgGeS₄(110) on Fm-3m MgO(100)", "family": "junctions of semiconductors and insulators", "design": {"substrate": "MgO", "film": "Cu2HgGeS4", "fit": 1}, "method": "One abrupt interface between two stoichiometric slabs in vacuum, at 0 K, with the film strained to the substrate. Indices are on the axes of each space group's standard setting. Each crystal was relaxed beforehand in r²SCAN+rVV10 in VASP. The learned potential PET-MAD ranked its faces and endings, and with D3 chose the arrangement, and but for magnetic metals and some other magnets set the film's thinning and inner displacements and each slab's far face, which DFT holds as they are. r²SCAN+rVV10 in our DFT code (PAW, 480 eV, dipole correction) relaxed up to 6 Å on each side of the interface, and the same atoms of each slab alone, for up to three pairs of endings. The values are those of the pair with the highest work of separation less the cost of its two cuts, which is the potential's less what the bare slabs gain in DFT. Band edges are those of the unstrained bulk crystals in HSE06, plus any spin–orbit shift from r²SCAN in VASP, lined up by the atoms' potentials in each slab's middle, and followed to the interface along any field there.", "check_against_measurements": {"summary": "The valence offsets were compared with published measurements on 103 pairs, whatever face was measured, and the conduction offsets on 40, many of them derived from measured gaps. They were 0.91 and 0.93 eV off (root mean square). Half of the valence offsets were within 0.38 eV, but 19 missed by over 1 eV, and the worst by 3.9 eV. Sorted afterwards, those with a face that is said to be made neutral by a partly filled plane, or with a warning of a field, did no better than predicting no change, and those with a gap of over 6 eV were about 1.2 eV off. The work and the dipole are unchecked. About a fifth of the library was added after this comparison: most of its magnets, ordered alloys and semimetals, every crystal of over 24 atoms, and those with Pr, Nd or a noble gas.", "properties": {"valence offset": {"bar": "missed, with a mean error in a change of 0.92 eV, against a bar of 0.35 and 1.76 for predicting no change", "least_change_taken_as_resolved": "0.95 eV"}, "conduction offset": {"bar": "missed, with a mean error in a change of 0.70 eV, against a bar of 0.35 and 1.42 for predicting no change", "least_change_taken_as_resolved": "0.95 eV"}}}, "known_limit": "Our DFT code often warns that a k-mesh, which is shifted off Γ, lacks the crystal's symmetry. For 107 bulk crystals with that warning, the HSE06 gaps were within 0.1 eV of VASP's. Its effect on the slabs is untested.", "warnings": ["Spin–orbit coupling may close or invert Cu₂HgGeS₄'s gap, which these edges don't allow for, so they may be out by a few tenths of an eV.", "Nothing tests how far the two crystals would react in time, or whether this interface could be grown. Other faces, endings or oxygen contents can give very different values."], "caution": "Some of these results are doubtful; see the notes after them.", "substrate": {"formula": "MgO", "space_group": "Fm-3m", "lattice_lengths_A": [4.185, 4.185, 4.185], "face": "(100)", "cells_in_the_ending": 1, "outer_planes_before_relaxing": "MgO, MgO at 2.1 Å", "on_the_relaxed_bare_face": "each element's outermost atom lies at a depth of 0.0 Å for O and 0.0 Å for Mg", "hse06_gap_eV": 6.69, "r2scan_rvv10_gap_without_spin_orbit_coupling_eV": 5.78, "spin_orbit_coupling_included": false, "bare_ionisation_energy_eV": 6.3, "bare_electron_affinity_eV": -0.39}, "film": {"formula": "Cu2HgGeS4", "space_group": "I-42m", "lattice_lengths_A": [5.491, 5.491, 10.44], "face": "(110)", "cells_in_the_ending": 1, "outer_planes_before_relaxing": "CuS, HgGeS₂ at 1.9 Å (the cut goes through a plane of Cu₂S₂, and leaves it partly filled, with CuS)", "on_the_relaxed_bare_face": "each element's outermost atom lies at a depth of 0.0 Å for S, 0.8 Å for Cu, 1.9 Å for Ge and 2.4 Å for Hg", "note": "The lattice lengths are the unstrained crystal's, and the bare levels the strained film's.", "hse06_gap_eV": 1.08, "r2scan_rvv10_gap_without_spin_orbit_coupling_eV": 0.31, "spin_orbit_coupling_included": true, "bare_ionisation_energy_eV": 6.17, "bare_electron_affinity_eV": 5.09}, "fit": "2 cells of Cu₂HgGeS₄(110) on 9 of MgO(100), with [1-11] along [01-3], in 78.8 Å² and 258 atoms; the film is strained by +1.8% and −4.5% in the plane and +0.8% along its normal", "values": {"valence_offset_eV": 1.09, "conduction_offset_eV": -4.52, "work_of_separation_J_per_m2": 0.36, "shortest_distance_across_A": 1.96, "interface_dipole_eV": 0.96, "alignment": "straddling (type I), with the lower conduction edge in Cu₂HgGeS₄ and the higher valence edge in Cu₂HgGeS₄"}, "standard_errors": {}, "definitions": {"valence_offset_eV": "The film's valence edge less the substrate's.", "conduction_offset_eV": "The film's conduction edge less the substrate's.", "work_of_separation_J_per_m2": "The energy to part the interface into two relaxed slabs, with the film still strained.", "shortest_distance_across_A": "The shortest distance between an atom of the substrate and one of the film.", "interface_dipole_eV": "How far joining raises the film's levels against the substrate's, from where a common vacuum level puts them."}, "search": ["the learned potential PET-MAD, with D3's dispersion, relaxed 32 placings, and has a work of separation of 0.52 J/m² for this one", "MgO ends, before relaxing and in one cell of its face, in MgO, MgO at 2.1 Å", "Cu₂HgGeS₄ ends, before relaxing and in one cell of its face, in CuS, HgGeS₂ at 1.9 Å (the cut goes through a plane of Cu₂S₂, and leaves it partly filled, with CuS)"], "other_endings": [], "bonding": "shortest distance across 1.96 Å (Cu–O, the film's atom first); contacts within 1.17 times their covalent radii and 0.7 Å of both atoms' shortest: Cu–O 1.3 per nm² at 1.96 Å, S–Mg 2.5 per nm² at 2.63–2.87 Å", "structure": {"cell_A": [[2.959, 5.918, 0.0], [-11.836, 2.959, 0.0], [0.0, 0.0, 56.0]], "symbols": "Mg O Mg O Mg O Mg O Mg O Mg O Mg O Mg O Mg O Mg O Mg O Mg O Mg O Mg O Mg O Mg O Mg O Mg O Mg O Mg O Mg O Mg O Mg O Mg O Mg O Mg O Mg O Mg O Mg O Mg O Mg O Mg O Mg O Mg O Mg O Mg O Mg O Mg O Mg O Mg O Mg O Mg O Mg O Mg O Mg O Mg O Mg O Mg O Mg O Mg O Mg O Mg O Mg O Mg O Mg O Mg O Mg O Mg O Mg O Mg O Mg O Mg O Mg O Mg O Mg O Mg O Mg O Mg O Mg O Mg O Mg O Mg O Mg O Mg O Mg O Mg O Mg O Mg O Mg O Mg O Mg O Cu S Hg Ge S S S Cu Cu S Hg Ge S S S Cu Cu S Hg Ge S S S Cu Cu S Hg Ge S S S Cu Cu S Hg Ge S S S Cu Cu S Hg Ge S S S Cu Cu S Hg Ge S S S Cu Cu S Hg Ge S S S Cu Cu S Hg Ge S S S Cu Cu S Hg Ge S S S Cu Cu S Hg Ge S S S Cu Cu S Hg Ge S S S Cu", "substrate_atoms": 162, "positions_from_the_learned_potential_A": [[-8.88, 2.96, 6.69], [-7.4, 4.44, 6.68], [-7.4, 4.44, 8.78], [-8.88, 2.96, 8.8], [-5.92, 5.92, 10.88], [-7.4, 4.44, 10.89], [-7.4, 4.44, 12.98], [-8.88, 5.92, 12.98], [-8.88, 2.96, 15.07], [-7.4, 4.44, 15.07], [-7.4, 4.44, 17.16], [-5.92, 2.96, 17.16], [-8.88, 2.96, 19.27], [-7.4, 4.44, 19.23], [-7.4, 4.43, 21.37], [-8.88, 2.96, 21.32], [-8.85, 2.95, 23.54], [-7.39, 4.45, 23.42], [-8.88, 5.92, 6.69], [-7.4, 7.4, 6.68], [-7.4, 7.4, 8.78], [-8.88, 5.92, 8.8], [-8.88, 2.96, 10.88], [-7.4, 7.4, 10.89], [-7.4, 7.4, 12.98], [2.96, 5.92, 12.98], [-8.88, 5.92, 15.07], [-7.4, 7.4, 15.07], [-7.4, 7.4, 17.16], [-5.92, 5.92, 17.16], [-8.88, 5.92, 19.27], [-7.4, 7.4, 19.24], [-7.38, 7.4, 21.37], [-8.88, 5.92, 21.33], [-8.87, 5.91, 23.46], [-7.39, 7.39, 23.45], [-5.92, 2.96, 6.69], [-4.44, 4.44, 6.68], [-4.44, 4.44, 8.78], [-5.92, 2.96, 8.8], [-2.96, 5.92, 10.88], [-4.44, 4.44, 10.89], [-4.44, 4.44, 12.98], [-5.92, 5.92, 12.98], [-5.92, 2.96, 15.07], [-4.44, 4.44, 15.07], [-4.44, 4.44, 17.16], [-2.96, 2.96, 17.16], [-5.92, 2.96, 19.27], [-4.43, 4.43, 19.23], [-4.45, 4.44, 21.36], [-5.91, 2.96, 21.32], [-5.94, 2.95, 23.48], [-4.45, 4.43, 23.45], [-5.92, 5.92, 6.69], [-4.44, 7.4, 6.68], [-4.44, 7.4, 8.78], [-5.92, 5.92, 8.8], [-5.92, 2.96, 10.88], [-4.44, 7.4, 10.89], [-4.44, 7.4, 12.98], [-8.88, 2.96, 12.98], [-5.92, 5.92, 15.07], [-4.44, 7.4, 15.07], [-4.44, 7.4, 17.16], [-2.96, 5.92, 17.16], [-5.92, 5.91, 19.26], [-4.44, 7.4, 19.23], [-4.44, 7.4, 21.33], [-5.92, 5.91, 21.31], [-5.91, 5.91, 23.44], [-4.42, 7.35, 23.31], [-2.96, 2.96, 6.69], [-1.48, 4.44, 6.68], [-1.48, 4.44, 8.78], [-2.96, 2.96, 8.8], [-0.0, 5.92, 10.88], [-1.48, 4.44, 10.89], [-1.48, 4.44, 12.98], [-2.96, 5.92, 12.98], [-2.96, 2.96, 15.07], [-1.48, 4.44, 15.07], [-1.48, 4.44, 17.16], [-0.0, 2.96, 17.16], [-2.96, 2.96, 19.27], [-1.47, 4.43, 19.24], [-1.48, 4.44, 21.36], [-2.95, 2.94, 21.35], [-2.99, 2.99, 23.46], [-1.51, 4.45, 23.4], [-2.96, 5.92, 6.69], [-4.44, 1.48, 6.68], [-4.44, 1.48, 8.78], [-2.96, 5.92, 8.8], [-2.96, 2.96, 10.88], [-4.44, 1.48, 10.89], [-4.44, 1.48, 12.98], [-5.92, 2.96, 12.98], [-2.96, 5.92, 15.07], [-4.44, 1.48, 15.07], [-4.44, 1.48, 17.16], [-0.0, 5.92, 17.16], [-2.96, 5.92, 19.26], [-4.43, 1.48, 19.24], [-4.44, 1.48, 21.37], [-2.95, 5.91, 21.31], [-2.96, 5.92, 23.44], [-4.44, 1.48, 23.45], [2.96, 5.92, 6.69], [-10.36, 4.44, 6.68], [-10.36, 4.44, 8.78], [2.96, 5.92, 8.8], [-8.88, 5.92, 10.88], [-10.36, 4.44, 10.89], [-10.36, 4.44, 12.98], [0.0, 2.96, 12.98], [0.0, 0.0, 15.07], [-10.36, 4.44, 15.07], [-10.36, 4.44, 17.16], [-8.88, 2.96, 17.16], [-11.83, 2.96, 19.27], [-10.36, 4.44, 19.24], [-10.35, 4.44, 21.39], [-0.0, 0.02, 21.35], [-8.83, 8.85, 23.45], [-10.35, 4.43, 23.45], [-0.0, 2.96, 6.69], [1.48, 4.44, 6.68], [1.48, 4.44, 8.78], [-0.0, 2.96, 8.8], [2.96, 5.92, 10.88], [1.48, 4.44, 10.89], [1.48, 4.44, 12.98], [0.0, 5.92, 12.98], [-0.0, 2.96, 15.07], [1.48, 4.44, 15.07], [1.48, 4.44, 17.16], [-8.88, 5.92, 17.16], [0.0, 2.96, 19.28], [1.48, 4.44, 19.24], [1.49, 4.44, 21.37], [-0.01, 2.95, 21.36], [0.04, 3.02, 23.53], [1.52, 4.47, 23.41], [-0.0, 5.92, 6.69], [-1.48, 1.48, 6.68], [-1.48, 1.48, 8.78], [-0.0, 5.92, 8.8], [-0.0, 2.96, 10.88], [-1.48, 1.48, 10.89], [-1.48, 1.48, 12.98], [-2.96, 2.96, 12.98], [-0.0, 5.92, 15.07], [-1.48, 1.48, 15.07], [-1.48, 1.48, 17.16], [2.96, 5.92, 17.16], [0.0, 5.92, 19.27], [-1.48, 1.48, 19.24], [-1.48, 1.48, 21.37], [0.01, 5.93, 21.35], [-0.03, 5.89, 23.48], [-1.5, 1.47, 23.61], [-2.07, 7.14, 48.52], [-3.93, 2.84, 49.32], [-0.12, 4.98, 46.85], [-4.11, 3.9, 47.45], [-2.58, 5.57, 47.2], [-1.49, 0.76, 47.44], [-3.95, 2.6, 45.57], [-1.89, 1.61, 45.37], [-9.98, 5.43, 45.33], [-0.27, 3.23, 45.1], [-4.01, 3.91, 43.38], [-0.38, 4.67, 43.38], [-1.9, 0.48, 43.38], [-2.3, 5.77, 43.38], [-0.24, 3.28, 41.62], [-2.59, 6.86, 41.4], [-1.86, 1.68, 41.44], [-3.94, 2.54, 41.22], [-0.31, 4.65, 39.46], [-4.08, 3.93, 39.46], [-2.64, 5.66, 39.46], [-1.56, 0.6, 39.46], [-3.94, 2.54, 37.7], [-1.85, 1.69, 37.48], [-2.6, 6.86, 37.52], [-0.24, 3.28, 37.3], [-4.01, 3.91, 35.55], [-0.38, 4.67, 35.54], [-1.9, 0.48, 35.54], [-2.3, 5.77, 35.54], [-0.24, 3.28, 33.79], [-2.59, 6.86, 33.57], [-1.86, 1.68, 33.61], [-3.94, 2.54, 33.39], [-0.31, 4.65, 31.63], [-4.08, 3.93, 31.63], [-2.64, 5.66, 31.63], [-1.56, 0.6, 31.63], [-3.96, 2.42, 29.92], [-1.8, 1.62, 29.56], [-10.04, 5.35, 29.67], [-0.29, 3.33, 29.49], [-3.73, 4.15, 28.23], [-0.36, 4.62, 27.63], [-1.9, 0.49, 27.53], [-2.23, 5.85, 27.44], [0.03, 3.19, 26.07], [-1.44, 1.52, 25.64], [-9.47, 5.67, 48.52], [-8.37, 7.28, 49.32], [-7.52, 3.5, 46.85], [-8.55, 8.34, 47.45], [-9.97, 4.09, 47.2], [-5.93, 5.2, 47.44], [-8.39, 7.04, 45.57], [-6.33, 6.04, 45.37], [-2.58, 6.91, 45.33], [-4.71, 7.67, 45.1], [-8.45, 8.35, 43.38], [-7.78, 3.19, 43.38], [-6.34, 4.92, 43.38], [-9.7, 4.29, 43.38], [-4.68, 7.72, 41.62], [-9.99, 5.38, 41.4], [-6.3, 6.12, 41.44], [-8.38, 6.98, 41.22], [-7.71, 3.17, 39.46], [-8.52, 8.37, 39.46], [-10.04, 4.18, 39.46], [-6.0, 5.03, 39.46], [-8.38, 6.98, 37.7], [-6.29, 6.12, 37.48], [-9.99, 5.38, 37.52], [-4.68, 7.72, 37.3], [-8.45, 8.35, 35.55], [-7.78, 3.19, 35.54], [-6.34, 4.92, 35.54], [-9.7, 4.29, 35.54], [-4.68, 7.72, 33.79], [-9.99, 5.38, 33.57], [-6.3, 6.12, 33.61], [-8.38, 6.98, 33.39], [-7.71, 3.17, 31.63], [-8.52, 8.37, 31.63], [-10.04, 4.18, 31.63], [-6.0, 5.03, 31.63], [-8.42, 6.99, 29.86], [-6.31, 6.17, 29.68], [-2.61, 6.7, 29.56], [-4.66, 7.73, 29.49], [-11.33, 2.89, 28.16], [-7.81, 3.23, 27.76], [-6.21, 4.82, 27.84], [-9.6, 4.5, 27.61], [-7.61, 2.17, 25.86], [-5.78, 6.42, 26.53]], "relaxed_positions_A": [[-8.88, 2.96, 6.69], [-7.4, 4.44, 6.68], [-7.4, 4.44, 8.78], [-8.88, 2.96, 8.8], [-5.92, 5.92, 10.88], [-7.4, 4.44, 10.89], [-7.4, 4.44, 12.98], [-8.88, 5.92, 12.98], [-8.88, 2.96, 15.07], [-7.4, 4.44, 15.07], [-7.4, 4.44, 17.16], [-5.92, 2.96, 17.16], [-8.88, 2.96, 19.26], [-7.4, 4.44, 19.26], [-7.41, 4.43, 21.37], [-8.89, 2.96, 21.36], [-8.86, 2.95, 23.51], [-7.4, 4.44, 23.46], [-8.88, 5.92, 6.69], [-7.4, 7.4, 6.68], [-7.4, 7.4, 8.78], [-8.88, 5.92, 8.8], [-8.88, 2.96, 10.88], [-7.4, 7.4, 10.89], [-7.4, 7.4, 12.98], [2.96, 5.92, 12.98], [-8.88, 5.92, 15.07], [-7.4, 7.4, 15.07], [-7.4, 7.4, 17.16], [-5.92, 5.92, 17.16], [-8.88, 5.92, 19.27], [-7.4, 7.4, 19.26], [-7.39, 7.4, 21.37], [-8.88, 5.92, 21.36], [-8.87, 5.91, 23.46], [-7.39, 7.38, 23.49], [-5.92, 2.96, 6.69], [-4.44, 4.44, 6.68], [-4.44, 4.44, 8.78], [-5.92, 2.96, 8.8], [-2.96, 5.92, 10.88], [-4.44, 4.44, 10.89], [-4.44, 4.44, 12.98], [-5.92, 5.92, 12.98], [-5.92, 2.96, 15.07], [-4.44, 4.44, 15.07], [-4.44, 4.44, 17.16], [-2.96, 2.96, 17.16], [-5.92, 2.96, 19.26], [-4.43, 4.43, 19.26], [-4.44, 4.44, 21.36], [-5.91, 2.96, 21.35], [-5.93, 2.95, 23.46], [-4.45, 4.44, 23.49], [-5.92, 5.92, 6.69], [-4.44, 7.4, 6.68], [-4.44, 7.4, 8.78], [-5.92, 5.92, 8.8], [-5.92, 2.96, 10.88], [-4.44, 7.4, 10.89], [-4.44, 7.4, 12.98], [-8.88, 2.96, 12.98], [-5.92, 5.92, 15.07], [-4.44, 7.4, 15.07], [-4.44, 7.4, 17.16], [-2.96, 5.92, 17.16], [-5.92, 5.92, 19.26], [-4.44, 7.4, 19.25], [-4.44, 7.4, 21.34], [-5.93, 5.91, 21.34], [-5.92, 5.91, 23.42], [-4.43, 7.36, 23.37], [-2.96, 2.96, 6.69], [-1.48, 4.44, 6.68], [-1.48, 4.44, 8.78], [-2.96, 2.96, 8.8], [-0.0, 5.92, 10.88], [-1.48, 4.44, 10.89], [-1.48, 4.44, 12.98], [-2.96, 5.92, 12.98], [-2.96, 2.96, 15.07], [-1.48, 4.44, 15.07], [-1.48, 4.44, 17.16], [0.0, 2.96, 17.16], [-2.96, 2.96, 19.26], [-1.47, 4.43, 19.27], [-1.48, 4.44, 21.37], [-2.95, 2.94, 21.38], [-3.0, 3.0, 23.46], [-1.51, 4.45, 23.44], [-2.96, 5.92, 6.69], [-4.44, 1.48, 6.68], [-4.44, 1.48, 8.78], [-2.96, 5.92, 8.8], [-2.96, 2.96, 10.88], [-4.44, 1.48, 10.89], [-4.44, 1.48, 12.98], [-5.92, 2.96, 12.98], [-2.96, 5.92, 15.07], [-4.44, 1.48, 15.07], [-4.44, 1.48, 17.16], [0.0, 5.92, 17.16], [-2.96, 5.92, 19.26], [-4.43, 1.48, 19.26], [-4.44, 1.48, 21.37], [-2.96, 5.91, 21.34], [-2.97, 5.92, 23.44], [-4.44, 1.48, 23.49], [2.96, 5.92, 6.69], [-10.36, 4.44, 6.68], [-10.36, 4.44, 8.78], [2.96, 5.92, 8.8], [-8.88, 5.92, 10.88], [-10.36, 4.44, 10.89], [-10.36, 4.44, 12.98], [0.0, 2.96, 12.98], [0.0, 0.0, 15.07], [-10.36, 4.44, 15.07], [-10.36, 4.44, 17.16], [-8.88, 2.96, 17.16], [-11.83, 2.96, 19.26], [-10.36, 4.44, 19.26], [-10.35, 4.44, 21.39], [-0.01, 0.02, 21.38], [-8.84, 8.85, 23.46], [-10.37, 4.44, 23.49], [-0.0, 2.96, 6.69], [1.48, 4.44, 6.68], [1.48, 4.44, 8.78], [-0.0, 2.96, 8.8], [2.96, 5.92, 10.88], [1.48, 4.44, 10.89], [1.48, 4.44, 12.98], [0.0, 5.92, 12.98], [0.0, 2.96, 15.07], [1.48, 4.44, 15.07], [1.48, 4.44, 17.16], [-8.88, 5.92, 17.16], [0.0, 2.96, 19.27], [1.48, 4.44, 19.27], [1.48, 4.44, 21.38], [-0.02, 2.95, 21.39], [0.04, 3.02, 23.53], [1.5, 4.47, 23.45], [-0.0, 5.92, 6.69], [-1.48, 1.48, 6.68], [-1.48, 1.48, 8.78], [-0.0, 5.92, 8.8], [-0.0, 2.96, 10.88], [-1.48, 1.48, 10.89], [-1.48, 1.48, 12.98], [-2.96, 2.96, 12.98], [0.0, 5.92, 15.07], [-1.48, 1.48, 15.07], [-1.48, 1.48, 17.16], [2.96, 5.92, 17.16], [-0.0, 5.92, 19.26], [-1.48, 1.48, 19.26], [-1.48, 1.48, 21.34], [0.01, 5.94, 21.38], [-0.04, 5.89, 23.48], [-1.5, 1.47, 23.72], [-2.04, 7.16, 48.6], [-3.9, 2.85, 49.39], [-0.09, 4.99, 46.92], [-4.08, 3.91, 47.52], [-2.54, 5.58, 47.27], [-1.45, 0.78, 47.51], [-3.92, 2.62, 45.64], [-1.86, 1.62, 45.44], [-9.94, 5.44, 45.41], [-0.24, 3.24, 45.18], [-3.98, 3.92, 43.45], [-0.34, 4.68, 43.45], [-1.87, 0.49, 43.45], [-2.27, 5.79, 43.45], [-0.21, 3.29, 41.69], [-2.56, 6.88, 41.47], [-1.82, 1.7, 41.51], [-3.91, 2.55, 41.29], [-0.28, 4.66, 39.53], [-4.04, 3.94, 39.53], [-2.61, 5.67, 39.53], [-1.53, 0.61, 39.53], [-3.91, 2.55, 37.78], [-1.82, 1.7, 37.55], [-2.56, 6.88, 37.6], [-0.21, 3.29, 37.38], [-3.98, 3.92, 35.62], [-0.34, 4.68, 35.62], [-1.87, 0.49, 35.62], [-2.27, 5.79, 35.62], [-0.21, 3.29, 33.86], [-2.56, 6.88, 33.64], [-1.82, 1.7, 33.68], [-3.91, 2.55, 33.46], [-0.28, 4.66, 31.7], [-4.04, 3.94, 31.7], [-2.61, 5.67, 31.7], [-1.53, 0.61, 31.7], [-3.92, 2.45, 29.98], [-1.79, 1.64, 29.63], [-10.0, 5.37, 29.74], [-0.25, 3.34, 29.57], [-3.73, 4.16, 28.24], [-0.32, 4.6, 27.68], [-1.89, 0.52, 27.61], [-2.19, 5.86, 27.54], [0.02, 3.15, 26.15], [-1.46, 1.47, 25.68], [-9.44, 5.68, 48.6], [-8.33, 7.29, 49.39], [-7.48, 3.51, 46.92], [-8.52, 8.35, 47.52], [-9.94, 4.1, 47.27], [-5.89, 5.22, 47.51], [-8.35, 7.05, 45.64], [-6.3, 6.06, 45.44], [-2.54, 6.92, 45.41], [-4.68, 7.68, 45.18], [-8.41, 8.36, 43.45], [-7.74, 3.2, 43.45], [-6.31, 4.93, 43.45], [-9.67, 4.31, 43.45], [-4.65, 7.73, 41.69], [-9.96, 5.4, 41.47], [-6.26, 6.14, 41.51], [-8.35, 6.99, 41.29], [-7.67, 3.18, 39.53], [-8.48, 8.38, 39.53], [-10.01, 4.19, 39.53], [-5.97, 5.05, 39.53], [-8.35, 6.99, 37.78], [-6.26, 6.14, 37.55], [-9.96, 5.4, 37.6], [-4.65, 7.73, 37.38], [-8.41, 8.36, 35.62], [-7.74, 3.2, 35.62], [-6.31, 4.93, 35.62], [-9.67, 4.31, 35.62], [-4.65, 7.73, 33.86], [-9.96, 5.4, 33.64], [-6.26, 6.14, 33.68], [-8.35, 6.99, 33.46], [-7.67, 3.18, 31.7], [-8.48, 8.38, 31.7], [-10.01, 4.19, 31.7], [-5.97, 5.05, 31.7], [-8.38, 7.0, 29.93], [-6.27, 6.16, 29.72], [-2.57, 6.73, 29.63], [-4.63, 7.73, 29.6], [-11.35, 2.88, 28.17], [-7.8, 3.17, 27.81], [-6.2, 4.78, 27.93], [-9.58, 4.47, 27.71], [-7.59, 2.1, 25.93], [-5.79, 6.39, 26.63]], "largest_force_eV_per_A": 0.056}, "notes_on_the_results": {"warnings": ["Cu₂HgGeS₄'s bare levels, and so the dipole, are those of its partly filled plane, and may be far from a real surface's. So may the line-up, where the crystals hardly bond."]}, "run_times": ["structure search with the learned potential PET-MAD and D3 (258 atoms): 340 s on 16 vCPUs (Intel Xeon).", "r²SCAN+rVV10 potentials and edges of a bulk crystal in our DFT code, 2 runs (2 to 8 atoms): 6 s each on 16 vCPUs (AMD EPYC, Intel Xeon).", "HSE06 band edges of a bulk crystal in our DFT code, 2 runs (2 to 8 atoms): 4 to 14 s each on 16 vCPUs (AMD EPYC).", "r²SCAN+rVV10 relaxation of a slab in our DFT code, 3 runs (96 to 258 atoms): 160 to 3,069 s each on 16 vCPUs (AMD EPYC, Intel Xeon).", "r²SCAN+rVV10 single point of a slab in our DFT code, 3 runs (96 to 258 atoms): 44 to 724 s each on 16 vCPUs (AMD EPYC, Intel Xeon)."]}